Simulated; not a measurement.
{"formula": "Li(NH3)2NH2", "space_group": "C222_1", "property": "orbital make-up of the electronic states", "method": {"name": "r²SCAN+rVV10, with Löwdin's projections of the states", "program": "our DFT code", "known_error": "In our tests on 61 crystals, our DFT code and VASP agreed within 0.05 eV on a centre and 1 point on a share nine times in ten, but another choice of orbitals often changes a share by 10 to 60% of itself, and typically moves a centre by 0.1 eV, or by 0.3 for an early metal's d and 0.7 for a metal's p."}, "notes": ["Our DFT code projects the states on free atoms' orbitals, made orthogonal by Löwdin's method, and our own script averages over energy, so counts and shares are approximate.", "A shell's centre is the mean energy of the middle 80% of its filled states, over all its element's atoms, and its marks are the means around their 10% and 90% points. Its count includes its share of the bonds, so a formally empty shell has one too.", "What a shell has below the lowest energy that is counted, as in the 2s bands of N, O and F, is left out, so its count can be short.", "Energies are from the valence-band top, and states are counted down to −12 eV. A shell may have gaps between its marks, so its centre is a mean and needn't be a level. Weight in a distant band can pull a mark far out, and the centre too.", "The shares of the highest filled and the lowest empty state are means over any states that are degenerate with them. Those within 0.3 eV can differ, since a flatter band nearby can outweigh that state.", "The remaining notes are on the crystal's structure and ground state.", "The gap in r²SCAN+rVV10 is typically 20 to 30% too narrow, by our tests."], "caution": "Some of these results are doubtful; see the notes after them.", "values": {"filled_shells": {"N 2p": {"electrons_per_atom": 4.4, "centre_eV": -4.5, "lower_mark_eV": -7.6, "upper_mark_eV": -0.6}, "H 1s": {"electrons_per_atom": 0.5, "centre_eV": -6.87, "lower_mark_eV": -7.8, "upper_mark_eV": -4.4}}, "shares_within_0.3_eV_of_the_valence_band_top_percent": {"N 2p": 94, "H 1s": 2, "the rest": 5}, "shares_within_0.3_eV_of_the_conduction_band_bottom_percent": {"H 1s": 32, "N 2p": 5, "the rest": 63}, "shares_of_the_highest_filled_state_percent": {"N 2p": 95, "H 1s": 1, "the rest": 4}, "shares_of_the_lowest_empty_state_percent": {"H 1s": 32, "N 2p": 3, "the rest": 66}}, "structure": {"cell": {"a": 5.21, "b": 13.807, "c": 4.854}, "sites": [["Li", "4b", 0, 0.0858, 0.25], ["N", "4a", 0.7826, 0, 0], ["N", "8c", 0.2565, 0.1649, -0.0122], ["H", "8c", 0.0674, 0.3642, 0.5288], ["H", "8c", 0.2034, 0.1326, 0.8069], ["H", "8c", 0.1586, 0.5119, 0.8409], ["H", "8c", 0.2086, 0.2646, 0.4388]], "relaxed_in": "r²SCAN+rVV10", "starting_structure": "a guess, made by putting other elements into another crystal's structure, and relaxing or resizing it with learned potentials"}, "ground_state": {"method": "r²SCAN+rVV10", "program": "our DFT code", "energy_above_hull_meV_per_atom": 20, "magnetic_order": "none"}, "notes_on_the_results": {"notes": ["The rest of the states lies in shells that aren't named, such as most elements' outer s, or in no orbital, as between the atoms. At the conduction-band bottom it is so large that the named shells are a poor description. Most metals' empty p shells aren't projected on, so their neighbours' counts and shares take in part of that weight.", "The remaining notes are on the crystal's structure and ground state.", "The crystal's relaxation moved far from the starting structure."]}, "run_times": {"this_property": ["Our DFT code, r²SCAN+rVV10 single point with density of states (24 atoms, 5×5×5 k-mesh, 12×12×12 k-mesh for the density of states): 42 s on 16 vCPUs (Intel Xeon)."]}}